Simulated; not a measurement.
{"formula": "LiUO2(PO4)", "space_group": "P-1", "property": "orbital make-up of the electronic states", "method": {"name": "r²SCAN, with Löwdin's projections of the states", "program": "our DFT code", "known_error": "In our tests on 61 crystals, our DFT code and VASP agreed within 0.05 eV on a centre and 1 point on a share nine times in ten, but another choice of orbitals often changes a share by 10 to 60% of itself, and typically moves a centre by 0.1 eV, or by 0.3 for an early metal's d and 0.7 for a metal's p."}, "notes": ["Our DFT code projects the states on free atoms' orbitals, made orthogonal by Löwdin's method, and our own script averages over energy, so counts and shares are approximate.", "A shell's centre is the mean energy of the middle 80% of its filled states, over all its element's atoms, and its marks are the means around their 10% and 90% points. Its count includes its share of the bonds, so a formally empty shell has one too.", "What a shell has below the lowest energy that is counted, as in the 2s bands of N, O and F, is left out, so its count can be short.", "Energies are from the valence-band top, and states are counted down to −12 eV. A shell may have gaps between its marks, so its centre is a mean and needn't be a level. Weight in a distant band can pull a mark far out, and the centre too.", "In reality the 5f states of U are much changed by spin–orbit coupling and by correlation, which are left out, so their figures are only a rough guide.", "The shares of the highest filled and the lowest empty state are means over any states that are degenerate with them. Those within 0.3 eV can differ, since a flatter band nearby can outweigh that state.", "The rest of the states lies in shells that aren't named, such as most elements' outer s, or in no orbital, as between the atoms. Most metals' empty p shells aren't projected on, so their neighbours' counts and shares take in part of that weight.", "The d shell of U is wide enough to take in part of the neighbours' states, so its weight in the filled states can be too high.", "The remaining notes are on the crystal's structure and ground state.", "A crystal with this formula and space group has been made, but this one began from another, predicted structure, and needn't have the same arrangement of atoms.", "Where empty 5f levels set the gap, that in r²SCAN can be far narrower than a hybrid functional's, and we haven't tested it against measurement.", "With spin–orbit coupling a gap in r²SCAN is usually too narrow, so it needn't be nearer the real one than the gap without."], "structure": {"cell": {"a": 5.331, "b": 5.445, "c": 9.39, "alpha": 78.51, "beta": 86.09, "gamma": 83.22}, "sites": [["Li", "2i", 0.002, 0.6242, 0.7443], ["U", "1a", 0, 0, 0], ["U", "1h", 0.5, 0.5, 0.5], ["P", "2i", 0.4852, 0.1133, 0.2371], ["O", "2i", -0.0118, 0.2955, 0.8733], ["O", "2i", 0.1885, 0.6206, 0.5576], ["O", "2i", 0.2581, 0.8087, 0.8319], ["O", "2i", 0.3016, 0.1255, 0.1153], ["O", "2i", 0.3578, 0.3003, 0.3307], ["O", "2i", 0.4766, 0.1528, 0.6725]], "relaxed_in": "r²SCAN", "starting_structure": "a guess, made by putting other elements into another crystal's structure, and relaxing or resizing it with learned potentials"}, "values": {"filled_shells": {"U 6d": {"electrons_per_atom": 1.7, "centre_eV": -3.45, "lower_mark_eV": -6.2, "upper_mark_eV": -1.9}, "U 5f": {"electrons_per_atom": 2.6, "centre_eV": -1.82, "lower_mark_eV": -4.0, "upper_mark_eV": -0.4}, "P 3p": {"electrons_per_atom": 1.0, "centre_eV": -4.97, "lower_mark_eV": -5.7, "upper_mark_eV": -2.6}, "O 2p": {"electrons_per_atom": 4.8, "centre_eV": -2.56, "lower_mark_eV": -5.6, "upper_mark_eV": -0.6}}, "shares_within_0.3_eV_of_the_valence_band_top_percent": {"O 2p": 80, "U 5f": 14, "the rest": 5}, "shares_within_0.3_eV_of_the_conduction_band_bottom_percent": {"U 5f": 98, "O 2p": 1, "the rest": 1}, "shares_of_the_highest_filled_state_percent": {"O 2p": 76, "U 5f": 18, "the rest": 6}, "shares_of_the_lowest_empty_state_percent": {"U 5f": 99}}, "ground_state": {"method": "r²SCAN", "program": "our DFT code", "energy_above_hull_meV_per_atom": 0, "magnetic_order": "none"}, "run_times": {"this_property": ["Our DFT code, r²SCAN single point with density of states (18 atoms, 75 k-points, 726-point k-mesh for the density of states): 69 s on 16 vCPUs (Intel Xeon)."]}}